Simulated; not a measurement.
{"property": "nucleation of a metal on a surface: a small cluster, flat against heaped", "metal": "Rh", "atoms": 4, "substrate": "bare TiC(100)", "series": ["Rh clusters on bare TiC(100), by the number of atoms", "Clusters of 4 atoms on bare TiC(100), by the metal", "Clusters of 4 Rh atoms, by the substrate"], "slab": "The slab was cut from the bulk crystal, with 4 atomic layers. The lowest 2 are held at the bulk's places. Its cell has 104 atoms. ", "method": "Plane-wave PAW DFT, with a dipole correction, a 3×3 k-mesh and 0.15 eV of Gaussian smearing, from which the energies are extrapolated to none. r²SCAN+rVV10 (cutoff 450 eV) chose the structures. RPBE (420 eV) and PBEsol (420 eV) relaxed those again wherever they give a value, with no wider search. All are on r²SCAN+rVV10's lattice. In the DFT code each final energy had a search for lower electronic states with collinear spins, which doesn't try every magnetic order. There is no spin–orbit, zero-point or thermal term, and no vibrations were calculated. The free atom is in each method's lowest state, which needn't be the real atom's.", "search": "The learned potentials PET-MAD-S v1.6.0 and PET-OMat-S v1.0.0 (with D3) and a third one relaxed 450 random, grown and altered starts, and any that split or came within 4.3 Å of its periodic image was dropped. r²SCAN+rVV10 at 450 eV on a 2×2 k-mesh shifted off Γ began to relax 23 of their low structures, and went on with 4, of which 3 had the full settings. A potential also chose some of the relaxations' steps, but every structure here ends on DFT's own forces (at most 0.06 eV/Å, or 0.08 in the other relaxed methods).", "definitions": "A cluster is heaped if an atom sits on top of others, or stands over 1.2 Å above one and clearly further from the slab, so an upright one counts. Any other is called flat, and can be tilted, puckered or even three-dimensional. Either may be a saddle. One under which a bond of the slab has parted counts apart, as reacted. Reactions, alloying and defects weren't searched for. But for their difference, the energies are of the lower of flat and heaped, and a positive binding is a gain.", "known_errors": "This method missed our own marks against measurements. In r²SCAN+rVV10, dimers' binding on metals had a median error of 47% (0.09 eV; always guessing the measured median gives 34%), too strong in 6 of 14, with the right sign in 10 of 11 changes over 0.1 eV. Lone atoms' binding, nearly all on metals, had a median error of 26% (0.53 eV; always guessing the measured median gives 15%), too strong in 21 of 26, with the right sign in 48 of 62 changes over 0.1 eV. Whether the flat cluster of six is the lower gave the observed wetting in 50 of 59 pairs, and wrongly said 'wets' in 9 and 'does not wet' in 0, while guessing that metals alone are wetted gets 50. No nitride, silica or passivated face was among these. A search of twice the effort from another seed, on 25 random pairs of this sort, ended over 0.1 eV lower for 8 of 129 structures and as much higher for 1 (by at most 1.2 eV, or 11% of that one's binding against free atoms). It found 6 forms that the first hadn't, and missed 3. With a denser mesh (and a metal one layer thicker) or a wider sheet, the binding per atom of 12 clusters of four against free atoms moved by at most 0.09 eV (2%). Heaped less flat moved by at most 0.11 eV (10% of its mean size), but for one case whose new search missed the lowest heap, by 2.0 eV.", "doubts": ["Some of these results are doubtful; see the notes after them."], "energies_eV": {"heaped less flat, for the whole cluster (positive if flat is lower)": {"r²SCAN+rVV10": 1.33, "RPBE": 1.18, "PBEsol": 1.51}, "binding per atom, against lone adatoms": {"r²SCAN+rVV10": 0.58, "RPBE": 0.53, "PBEsol": 0.6}, "binding of the last atom, against a lone adatom": {"r²SCAN+rVV10": 0.88, "RPBE": 0.74, "PBEsol": 0.95}, "energy per atom over the bulk metal": {"r²SCAN+rVV10": 1.05, "RPBE": 0.82, "PBEsol": 1.01}, "binding per atom, against free atoms": {"r²SCAN+rVV10": 4.74, "RPBE": 4.17, "PBEsol": 5.67}, "binding against two clusters, of 2 and 2 atoms": {"r²SCAN+rVV10": 0.79, "RPBE": 0.66, "PBEsol": 0.79}}, "agreement_on_the_sign": {"heaped less flat, for the whole cluster (positive if flat is lower)": "all 3 methods agree", "binding per atom, against lone adatoms": "all 3 methods agree"}, "reacted_over_the_lowest_intact_in_r²SCAN+rVV10_eV": -0.23, "structures_in_r²SCAN+rVV10": {"surface_cell_ang": [[11.02, 0.0], [0.0, 11.02]], "flat": {"shape": "planar", "raised_atoms": 0, "distances_between_neighbours_ang": [2.58, 2.58, 2.58, 2.59], "each_atom's_nearest_in_the_slab_ang": ["C 1.91", "C 1.91", "C 1.91", "C 1.91"], "heights_over_the_clean_slab's_highest_atom_but_H_ang": [1.85, 1.85, 1.85, 1.85], "largest_move_of_a_slab_atom_but_H_ang": 0.09, "bader_charge_e": -0.62, "atoms'_Hirshfeld_moments_muB": [0.6, 0.6, 0.6, 0.6], "moment_of_the_cell_muB": 2.8, "work_function_eV": 3.98, "binding_within_the_cluster_lifted_off_and_frozen_eV": 7.94, "binding_of_that_frozen_cluster_to_the_slab_eV": 11.02, "distance_to_its_periodic_image_ang": 7.5, "atoms_from_its_middle_ang": ["Rh -0.36 1.79 0.00", "Rh 1.79 0.36 0.00", "Rh 0.36 -1.79 0.00", "Rh -1.79 -0.36 0.00"], "nearest_slab_atoms_ang": ["C 0.43 -2.14 -1.88", "C -0.43 2.14 -1.88", "C -2.14 -0.43 -1.88", "C 2.14 0.43 -1.88", "Ti 0.00 0.00 -1.98", "Ti -2.61 1.74 -1.95", "Ti -1.74 -2.61 -1.95", "Ti 1.75 2.61 -1.95", "Ti 2.61 -1.74 -1.95", "Ti -4.28 -0.86 -1.95", "Ti -0.86 4.28 -1.95", "Ti 4.28 0.86 -1.95", "Ti 0.87 -4.28 -1.95"]}, "heaped": {"shape": "three-dimensional", "raised_atoms": 1, "distances_between_neighbours_ang": [2.46, 2.46, 2.55, 2.58, 2.58], "each_atom's_nearest_in_the_slab_ang": ["Ti 3.26", "C 1.91", "C 1.94", "C 1.91"], "heights_over_the_clean_slab's_highest_atom_but_H_ang": [3.19, 1.83, 1.89, 1.83], "largest_move_of_a_slab_atom_but_H_ang": 0.08, "bader_charge_e": -0.54, "atoms'_Hirshfeld_moments_muB": [1.5, 0.7, 1.0, 0.7], "moment_of_the_cell_muB": 4.4, "work_function_eV": 4.39, "binding_within_the_cluster_lifted_off_and_frozen_eV": 8.58, "binding_of_that_frozen_cluster_to_the_slab_eV": 9.05, "distance_to_its_periodic_image_ang": 7.2, "atoms_from_its_middle_ang": ["Rh 0.16 -0.80 1.01", "Rh 1.99 0.11 -0.35", "Rh -0.27 1.35 -0.30", "Rh -1.88 -0.66 -0.36"], "nearest_slab_atoms_ang": ["C -2.03 -0.99 -2.23", "C 2.26 -0.13 -2.23", "C -0.33 1.64 -2.22", "Ti 1.83 2.08 -2.27", "Ti -2.49 1.21 -2.27", "Ti 0.12 -0.59 -2.25", "Ti 4.38 0.32 -2.29", "Ti -4.17 -1.40 -2.29", "Ti -1.59 -3.13 -2.29", "Ti 2.67 -2.28 -2.29", "Ti -0.75 3.76 -2.30"]}, "reacted": {"shape": "planar", "distances_between_neighbours_ang": [2.77, 2.77, 2.78, 2.78], "each_atom's_nearest_in_the_slab_ang": ["C 1.97, C 2.07", "C 1.97, C 2.07", "C 1.97, C 2.07", "C 1.97, C 2.07"], "heights_over_the_clean_slab's_highest_atom_but_H_ang": [1.8, 1.8, 1.8, 1.8], "slab_bonds_parted": {"C–Ti": 5}, "largest_move_of_a_slab_atom_but_H_ang": 1.92, "bader_charge_e": -0.28, "atoms'_Hirshfeld_moments_muB": [0.0, 0.0, 0.0, 0.0], "moment_of_the_cell_muB": 0.0, "work_function_eV": 4.16, "distance_to_its_periodic_image_ang": 8.0, "atoms_from_its_middle_ang": ["Rh -1.64 1.08 0.00", "Rh 1.64 -1.08 0.00", "Rh 1.08 1.64 0.00", "Rh -1.08 -1.64 0.00"], "nearest_slab_atoms_ang": ["C 0.00 0.00 0.13", "C 1.72 2.57 -1.73", "C -1.72 -2.57 -1.73", "C -2.57 1.72 -1.73", "C 2.57 -1.72 -1.73", "Ti 2.31 0.46 -1.86", "Ti 0.46 -2.31 -1.87", "Ti -0.46 2.31 -1.86", "Ti -2.31 -0.47 -1.87"]}}, "lone_adatom": {"binding_against_the_free_atom_eV": {"r²SCAN+rVV10": 4.16, "RPBE": 3.64, "PBEsol": 5.07}, "in_r²SCAN+rVV10": {"each_atom's_nearest_in_the_slab_ang": ["C 2.09, C 2.09"], "heights_over_the_clean_slab's_highest_atom_but_H_ang": [1.61], "largest_move_of_a_slab_atom_but_H_ang": 0.16, "bader_charge_e": -0.06, "atoms'_Hirshfeld_moments_muB": [0.0], "moment_of_the_cell_muB": 0.0, "work_function_eV": 4.18}}, "free_atom's_unpaired_electrons": {"r²SCAN+rVV10": 3.0, "RPBE": 3.0, "PBEsol": 3.0}, "bulk_metal_cohesive_energy_eV": {"r²SCAN+rVV10": 5.79, "RPBE": 4.99, "PBEsol": 6.68}, "clean_slab_in_r²SCAN+rVV10": {"work_function_eV": 4.5}, "other_runs": "Those of the lone adatom, the clean slab and the other references are in this pair's record of two atoms, and each smaller cluster's in its own.", "notes_on_the_results": {"doubts": ["With 3 and 4 Rh a reacted structure lies lower in r²SCAN+rVV10, so the intact ones that the energies use are only metastable."]}, "run_times": ["relaxations with a learned potential, and not DFT, 5 runs (108 atoms): 1 to 18 s each on one shared H100.", "search for a cluster's structures on the learned potential PET-MAD-S v1.6.0 (108 atoms): 571 s on 8 vCPUs (AMD EPYC).", "search for a cluster's structures on the learned potential PET-OMat-S v1.0.0 (108 atoms): 292 s on 8 vCPUs (Intel Xeon).", "r²SCAN+rVV10 points of a first look at a cluster, in the DFT code, 11 runs (108 atoms): 99 to 345 s each on 16 vCPUs (AMD EPYC, Intel Xeon).", "r²SCAN+rVV10 points of a first look at a cluster (first steps chosen on PET-MAD-S v1.6.0, corrected to them), in the DFT code, 7 runs (108 atoms): 112 to 291 s each on 16 vCPUs (AMD EPYC, Intel Xeon).", "r²SCAN+rVV10 points of a first look at a cluster (first steps chosen on PET-OMat-S v1.0.0, corrected to them), in the DFT code, 5 runs (108 atoms): 187 to 313 s each on 16 vCPUs (AMD EPYC, Intel Xeon).", "r²SCAN+rVV10 points that relax a cluster (first steps chosen on PET-MAD-S v1.6.0, corrected to them), in the DFT code (108 atoms): 261 s on 8 vCPUs (Intel Xeon).", "r²SCAN+rVV10 points that relax a cluster, with the search for lower states, in the DFT code, 2 runs (108 atoms): 446 to 1,245 s each on 32 vCPUs (AMD EPYC, Intel Xeon).", "r²SCAN+rVV10 points that relax a cluster, with the search for lower states (first steps chosen on PET-MAD-S v1.6.0, corrected to them), in the DFT code (108 atoms): 613 s on 32 vCPUs (AMD EPYC).", "RPBE points that relax a cluster, with the search for lower states, in the DFT code, 2 runs (108 atoms): 530 to 937 s each on 32 vCPUs (AMD EPYC, Intel Xeon).", "PBEsol points that relax a cluster, with the search for lower states, in the DFT code, 2 runs (108 atoms): 293 to 536 s each on 32 vCPUs (AMD EPYC, Intel Xeon).", "r²SCAN+rVV10 single points of a cluster lifted off its slab, with the search for lower states, in the DFT code, 2 runs (4 atoms): 204 to 434 s each on 8 vCPUs (Intel Xeon)."]}